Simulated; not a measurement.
{"formula": "Mg2AgN", "space_group": "Cmcm", "property": "Bader charges", "method": {"name": "r²SCAN, with Bader's analysis of the density", "program": "our DFT code", "known_error": "In our tests on over 100 crystals, our DFT code's and VASP's mean charges of an element differed by 0.01 e in the median, and by about 0.3 e at most, in perchlorates, where our DFT code's match a calculation with all the electrons."}, "notes": ["A Bader charge is not an oxidation state: in a salt it's usually smaller, and in an alloy it also counts how the atoms share the space.", "Our own script averages the atoms' charges, and gives any maximum of the density on a bond between two like atoms of a non-metal or metalloid to those atoms.", "Electrons between the atoms, as in an electride, count as an atom's unless the density has a maximum there."], "values": {"mean_charges_e": {"Mg": 1.65, "Ag": -0.87, "N": -2.43}, "mean_basin_volumes_Å3": {"Mg": 5.7, "Ag": 28.0, "N": 20.1}}, "structure": {"cell": {"a": 3.141, "b": 17.721, "c": 4.273}, "sites": [["Mg", "4c", 0, 0.1201, 0.25], ["Mg", "4c", 0, 0.2784, 0.25], ["Ag", "4c", 0, 0.4536, 0.25], ["N", "4c", 0, 0.6979, 0.25]], "relaxed_in": "r²SCAN", "starting_structure": "a guess, made by putting other elements into a known structure and scaling its cell"}, "ground_state": {"method": "r²SCAN", "program": "our DFT code", "energy_above_hull_meV_per_atom": 152, "magnetic_order": "none"}, "run_times": {"this_property": ["Our DFT code, r²SCAN single point with Bader charges (8 atoms, 960 k-points): 26 s on 4 vCPUs (AMD EPYC)."]}}